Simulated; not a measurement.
{"series": "Adsorption of compounds of Al on 4H-SiC(0001), with one H on each top Si atom", "what_changes": "the ligands", "about": "These values are gathered from the members' own records, and the series may have further members that aren't given here. A pair of members is compared in the methods that have both. The methods disagree on it if two put it in opposite orders, each by more than any stated margin, and it's otherwise too close to tell if one is within that margin. Signs are counted likewise. A percentage is null where the mean size is within the margin. Agreement between methods doesn't show that they're right.", "quantities": [{"quantity": "adsorption energy, in eV", "methods_and_checks": ["Plane-wave PAW DFT, with one adsorbate in a periodic slab's cell. A learned potential proposed the poses, r²SCAN+rVV10 relaxed the best, and the other functionals took its lowest structure, which they relaxed again on metals and left as it was elsewhere, so another form may be lower in them. Each value is for the lowest structure found in which the adsorbate stays whole, counted from the clean slab and the free adsorbate, and is negative for binding. A member that reacted in every start, or in effect in its lowest structure, is missing. Reactions weren't searched for and no barrier was calculated, so a member with no remark on a lower product may be only metastable too. Members can also differ in their cell, as each one's coverage shows, and unlike surfaces in their slab's thickness and in how fully they're ended."], "members": [{"member": "AlCl3", "note": "1.0 per nm²; Al partly bonded to the surface's H at 2.05 Å; counted from the monomer, though its vapour can be largely dimers; its class is unchecked against measurements", "r²SCAN+rVV10": -0.45, "rev-vdW-DF2": -0.43, "RPBE-D3": -0.49, "HSE06-D3": -0.68, "ωB97M-V": -0.5}, {"member": "AlMe2Cl", "note": "1.0 per nm²; no bond to the surface; counted from the monomer, though its vapour can be largely dimers; its class is unchecked against measurements", "r²SCAN+rVV10": -0.38, "rev-vdW-DF2": -0.37, "RPBE-D3": -0.4, "HSE06-D3": -0.55, "ωB97M-V": -0.46}, {"member": "AlMe3", "note": "1.0 per nm²; no bond to the surface; counted from the monomer, though its vapour can be largely dimers; its class is unchecked against measurements", "r²SCAN+rVV10": -0.37, "rev-vdW-DF2": -0.36, "RPBE-D3": -0.39, "HSE06-D3": -0.52, "ωB97M-V": -0.45}, {"member": "AlMe2(OiPr)", "note": "1.0 per nm²; no bond to the surface; counted from the monomer, though its vapour can be largely dimers; its class is unchecked against measurements", "r²SCAN+rVV10": -0.48, "rev-vdW-DF2": -0.46, "RPBE-D3": -0.5, "HSE06-D3": -0.66, "ωB97M-V": -0.6}, {"member": "AlEt3", "note": "1.0 per nm²; no bond to the surface; counted from the monomer, though its vapour can be largely dimers; its class is unchecked against measurements", "r²SCAN+rVV10": -0.57, "rev-vdW-DF2": -0.58, "RPBE-D3": -0.61, "HSE06-D3": -0.77, "ωB97M-V": -0.72}], "agreement": {"margin": 0.05, "all methods": {"on_each_member's_sign": {"agree": 5, "disagree": 0}, "on_each_pair's_order": {"agree": 6, "disagree": 0, "too_close_to_tell": 4}}, "rev-vdW-DF2 against r²SCAN+rVV10": {"on_each_member's_sign": {"agree": 5, "disagree": 0}, "on_each_pair's_order": {"agree": 8, "disagree": 0, "too_close_to_tell": 2}, "mean_difference": 0.01, "mean_absolute_difference_as_percent_of_the_mean_size": 3.1, "mean_absolute_difference_in_changes_between_members_as_percent_of_their_mean_size": 14.0}, "RPBE-D3 against r²SCAN+rVV10": {"on_each_member's_sign": {"agree": 5, "disagree": 0}, "on_each_pair's_order": {"agree": 8, "disagree": 0, "too_close_to_tell": 2}, "mean_difference": -0.028, "mean_absolute_difference_as_percent_of_the_mean_size": 6.2, "mean_absolute_difference_in_changes_between_members_as_percent_of_their_mean_size": 12.0}, "HSE06-D3 against r²SCAN+rVV10": {"on_each_member's_sign": {"agree": 5, "disagree": 0}, "on_each_pair's_order": {"agree": 8, "disagree": 0, "too_close_to_tell": 2}, "mean_difference": -0.186, "mean_absolute_difference_as_percent_of_the_mean_size": 41.3, "mean_absolute_difference_in_changes_between_members_as_percent_of_their_mean_size": 38.0}, "ωB97M-V against r²SCAN+rVV10": {"on_each_member's_sign": {"agree": 5, "disagree": 0}, "on_each_pair's_order": {"agree": 6, "disagree": 0, "too_close_to_tell": 4}, "mean_difference": -0.096, "mean_absolute_difference_as_percent_of_the_mean_size": 21.3, "mean_absolute_difference_in_changes_between_members_as_percent_of_their_mean_size": 48.0}}}]}